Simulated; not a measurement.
{"formula": "Fr2Li3GaO4", "space_group": "Ibam", "property": "effective masses", "method": {"name": "r²SCAN without spin–orbit coupling or phonons, as the bare bands' conductivity masses, averaged over each edge's carriers at 300 K", "program": "The DFT code and BoltzTraP2 26.3.1"}, "notes": ["A carrier's mass is the harmonic mean over directions.", "The distance to the next band is the least at one k-point, among the states within 0.1 eV of the edge.", "Spin–orbit coupling on its heavy atoms can change the masses markedly.", "The remaining notes are on the crystal's structure and ground state.", "Nearly all the compounds of Fr from which the hull is built are copies of like elements' compounds, so a missing competing phase is likelier than usual.", "The gap in r²SCAN is typically 20 to 30% too narrow, by our tests."], "caution": "Some of these results are doubtful; see the notes after them.", "values": {"electron_mass_mₑ": 0.33, "electron_masses_by_direction_mₑ": {"along c": 0.3, "along a": 0.35, "along b": 0.36}, "electron_density_of_states_mass_mₑ": 0.33, "effective_density_of_conduction_states_at_300_K_per_cm3": 4.7e+18, "conduction_bottom_at": "Γ", "distance_to_the_next_conduction_band_eV": 0.72, "hole_mass_mₑ": 4.9, "hole_masses_by_direction_mₑ": {"along c": 3.6, "along b": 5.8, "along a": 6.1}, "hole_density_of_states_mass_mₑ": 9.3, "effective_density_of_valence_states_at_300_K_per_cm3": 7.2e+20, "valence_top_at": "Γ", "distance_to_the_next_valence_band_eV": 0.0}, "structure": {"cell": {"a": 5.1, "b": 10.149, "c": 12.049}, "sites": [["Fr", "8j", 0.2419, 0.1267, 0], ["Li", "4a", 0, 0, 0.25], ["Li", "8g", 0, 0.2409, 0.25], ["Ga", "4b", 0.5, 0, 0.25], ["O", "16k", 0.2317, 0.3829, 0.1794]], "relaxed_in": "r²SCAN", "starting_structure": "a guess, made by putting other elements into another crystal's structure, with its cell estimated from like compounds, by learned potentials and a fit to DFT's volumes"}, "ground_state": {"method": "r²SCAN", "program": "dft", "energy_above_hull_meV_per_atom": 0, "magnetic_order": "none"}, "notes_on_the_results": {"on_the_method": {"known_error": "We have no test on bands as narrow as its holes', whose masses depend strongly on the functional, and whose real carriers often hop as small polarons, while in our tests the electrons' masses of 12 semiconductors were 8% off HSE06's."}}, "run_times": {"this_property": ["r²SCAN single point with band energies, 6 runs (20 atoms, 45 k-points): from 6 s (bands at 37 k-points) to 51 s (bands at 320 k-points) on 16 vCPUs, summing to 2.8 min.", "r²SCAN single point with band energies (20 atoms, 45 k-points, bands at 1 k-point): 16 s on 4 vCPUs (Intel Xeon).", "BoltzTraP2, band interpolation and Boltzmann transport (20 atoms, 9 bands, 516 irreducible k-points): 12 s on 4 vCPUs (AMD EPYC).", "Together these used 46 vCPU-minutes."]}}